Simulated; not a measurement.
{"material": "I4/mmm NbPd₃(001) on I4₁/a CaZnF₄(001)", "family": "metals on semiconductors and insulators", "design": {"substrate": "CaZnF4", "film": "NbPd3", "fit": 1}, "method": "One abrupt interface between two stoichiometric slabs in vacuum, at 0 K, with the film strained to the substrate. Indices are on the axes of each space group's standard setting. Each crystal was relaxed beforehand in r²SCAN+rVV10 in VASP. The learned potential PET-MAD ranked its faces and endings, and with D3 chose the arrangement, and but for magnetic metals and some other magnets set the film's thinning and inner displacements and each slab's far face, which DFT holds as they are. r²SCAN+rVV10 in our DFT code (PAW, 480 eV, dipole correction) relaxed up to 6 Å on each side of the interface, and the same atoms of each slab alone, for up to three pairs of endings. The values are those of the pair with the highest work of separation less the cost of its two cuts, which is the potential's less what the bare slabs gain in DFT. Band edges are those of the unstrained bulk crystals in HSE06, plus any spin–orbit shift from r²SCAN in VASP, lined up by the atoms' potentials in each slab's middle, and followed to the interface along any field there.", "check_against_measurements": {"summary": "The barriers were compared with published measurements on 249 pairs, whatever face was measured and with a pair's two barriers related by its measured gap, and were 0.45 eV off for electrons and 0.53 for holes (root mean square), with the largest misses on wide gaps. Their differences between two substrates under one metal beat predicting none, though for electrons only narrowly without the gaps of over 5 eV, but those between two metals on one substrate didn't: they were 0.44 eV off against 0.38, though 70% of those measured at 0.2 eV or more had the right sign. The works were compared with those of 62 pairs, mostly from liquid drops on ceramics or glass and then raised by 28% (the median by which the solid metals' calculated surface energies exceed their liquids' measured surface tensions), and were 0.76 J/m² too high on average, most of all on nitrides, SiC and diamond, and their differences were worse than predicting none (1.04 against 0.54 J/m²). The dipole is unchecked. Where two metals' barriers were calculated to differ by 0.65 eV or more, the measured difference was typically a third of that, so a ranking of metals is the calculation's, and may not hold in real contacts. The 25 electron barriers that were calculated at 0.6 eV or less, with 1.5 eV or more for holes, were 0.5 eV too low on average. About a fifth of the library was added after this comparison: most of its magnets, ordered alloys and semimetals, every crystal of over 24 atoms, and those with Pr, Nd or a noble gas. Eleven electron barriers with those metals, seven of them Cr's, were then 0.77 eV off, or 0.43 without Cr on BN, which was 2.2 eV too low. Three more were stopped unfinished.", "properties": {"electron barrier": {"bar": "missed, with an error in a change of substrate of 0.63 eV, against a bar of 0.40 and 1.31 for predicting no change", "least_change_taken_as_resolved": "0.65 eV"}, "hole barrier": {"bar": "missed, with an error in a change of substrate of 0.80 eV, against a bar of 0.40 and 1.71 for predicting no change", "least_change_taken_as_resolved": "0.8 eV"}}, "failed": {"a barrier's change between two metals on one substrate": "an error of 0.44 eV, against a bar of 0.40 and 0.38 for predicting no change", "work of separation": "an error in a change of 1.04 J/m², against a bar of 0.45 and 0.54 for predicting no change"}}, "known_limit": "Against measurements of liquid metals on crystals with a gap, this method's works of separation did worse than predicting no change. They are those of ideal, clean faces, and can be many times the measured ones, above all on diamond, SiC and nitrides. Our DFT code often warns that a k-mesh, which is shifted off Γ, lacks the crystal's symmetry. For 107 bulk crystals with that warning, the HSE06 gaps were within 0.1 eV of VASP's. Its effect on the slabs is untested.", "warnings": ["Nothing tests how far the two crystals would react in time, or whether this interface could be grown. Other faces, endings or oxygen contents can give very different values."], "caution": "Some of these results are doubtful; see the notes after them.", "substrate": {"formula": "CaZnF4", "space_group": "I4_1/a", "lattice_lengths_A": [5.239, 5.239, 10.921], "face": "(001)", "cells_in_the_ending": 1, "outer_planes_before_relaxing": "F₂, CaZn at 1.0 Å, F₂ at 2.0 Å, F₂ at 2.7 Å", "on_the_relaxed_bare_face": "each element's outermost atom lies at a depth of 0.0 Å for F, 0.8 Å for Zn and 1.0 Å for Ca", "hse06_gap_eV": 7.82, "r2scan_rvv10_gap_without_spin_orbit_coupling_eV": 6.02, "spin_orbit_coupling_included": true, "bare_ionisation_energy_eV": 10.4, "bare_electron_affinity_eV": 2.58}, "film": {"formula": "NbPd3", "space_group": "I4/mmm", "lattice_lengths_A": [3.896, 3.896, 7.995], "face": "(001)", "cells_in_the_ending": 1, "outer_planes_before_relaxing": "NbPd, Pd₂ at 2.0 Å", "on_the_relaxed_bare_face": "each element's outermost atom lies at a depth of 0.0 Å for Pd and 0.0 Å for Nb", "note": "The lattice lengths are the unstrained crystal's, and the bare levels the strained film's.", "bare_work_function_eV": 4.85}, "fit": "2 cells of NbPd₃(001) on 1 of CaZnF₄(001), with [1-10] along [100], in 27.5 Å² and 66 atoms; the film is strained by −4.9% and −4.9% in the plane and +5.3% along its normal", "values": {"electron_barrier_eV": 2.57, "hole_barrier_eV": 5.25, "work_of_separation_J_per_m2": 2.01, "shortest_distance_across_A": 2.02, "interface_dipole_eV": -0.3}, "standard_errors": {}, "definitions": {"electron_barrier_eV": "The substrate's conduction edge less the Fermi level.", "hole_barrier_eV": "The Fermi level less the substrate's valence edge.", "work_of_separation_J_per_m2": "The energy to part the interface into two relaxed slabs, with the film still strained.", "shortest_distance_across_A": "The shortest distance between an atom of the substrate and one of the film.", "interface_dipole_eV": "How far joining raises the film's levels against the substrate's, from where a common vacuum level puts them."}, "search": ["the learned potential PET-MAD, with D3's dispersion, relaxed 32 placings of 2 pairs of endings, and has a work of separation of 2.15 J/m² for this one", "CaZnF₄ ends, before relaxing and in one cell of its face, in F₂, CaZn at 1.0 Å, F₂ at 2.0 Å, F₂ at 2.7 Å", "NbPd₃ ends, before relaxing and in one cell of its face, in NbPd, Pd₂ at 2.0 Å"], "other_endings": ["in the same DFT with NbPd₃ ending in Pd₂, NbPd at 2.0 Å, which ranks 1.34 J/m² behind: electron barrier 1.74 eV, hole barrier 6.08 eV, dipole +0.17 eV and work of separation 0.63 J/m², with a bare work function of 4.49 eV for NbPd₃ and Pd–F nearest across (its joined cell's furthest atom, of Zn, moved 0.22 Å)"], "bonding": "shortest distance across 2.02 Å (Nb–F, the film's atom first); contacts within 1.17 times their covalent radii and 0.7 Å of both atoms' shortest: Nb–F 7.3 per nm² at 2.02–2.04 Å, Pd–Zn 3.6 per nm² at 2.51 Å, Pd–Ca 3.6 per nm² at 3.14 Å", "structure": {"cell_A": [[5.239, 0.0, 0.0], [0.0, 5.239, 0.0], [0.0, 0.0, 44.8]], "symbols": "F F Ca Zn F F F F Ca Zn F F F F Ca Zn F F F F Ca Zn F F F F Ca Zn F F F F Ca Zn F F F F Ca Zn F F Pd Pd Nb Pd Pd Pd Nb Pd Pd Pd Nb Pd Pd Pd Nb Pd Pd Pd Nb Pd Pd Pd Nb Pd", "substrate_atoms": 42, "positions_from_the_learned_potential_A": [[4.13, 3.94, 7.12], [1.11, 1.3, 7.12], [2.62, 2.62, 8.13], [5.24, 0.0, 7.93], [3.88, 0.94, 8.97], [1.35, 4.3, 8.98], [1.39, 1.71, 9.88], [3.85, 3.54, 9.88], [2.62, 0.0, 10.79], [5.24, 2.62, 10.84], [0.95, 4.0, 11.79], [4.29, 1.24, 11.79], [1.66, 1.27, 12.56], [3.57, 3.97, 12.56], [0.0, 0.0, 13.56], [2.62, 2.62, 13.56], [1.27, 3.57, 14.56], [3.97, 1.66, 14.56], [3.97, 4.28, 15.29], [1.27, 0.95, 15.29], [0.0, 2.62, 16.29], [2.62, 0.0, 16.29], [3.57, 1.35, 17.29], [1.66, 3.89, 17.29], [4.28, 3.89, 18.02], [0.95, 1.35, 18.02], [2.62, 2.62, 19.02], [0.0, 0.0, 19.02], [3.89, 0.95, 20.02], [1.35, 4.28, 20.02], [1.37, 1.66, 20.79], [3.88, 3.58, 20.8], [2.62, 0.0, 21.75], [0.02, 2.63, 21.72], [0.95, 3.99, 22.75], [4.35, 1.2, 22.68], [1.76, 1.42, 23.55], [3.59, 3.84, 23.58], [5.24, 0.02, 24.32], [2.65, 2.62, 24.8], [2.01, 4.79, 25.29], [4.89, 2.16, 25.2], [3.5, 0.91, 37.68], [0.88, 0.91, 37.68], [4.81, 2.22, 35.68], [4.81, 4.84, 35.69], [0.88, 0.91, 33.59], [3.5, 0.91, 33.59], [4.82, 4.84, 31.49], [4.81, 2.22, 31.51], [3.5, 0.92, 29.42], [0.89, 0.92, 29.4], [4.84, 2.22, 27.22], [4.78, 4.83, 27.4], [0.88, 3.53, 37.68], [3.5, 3.53, 37.68], [2.19, 4.84, 35.68], [2.19, 2.22, 35.69], [3.5, 3.53, 33.59], [0.88, 3.53, 33.59], [2.19, 2.22, 31.5], [2.19, 4.84, 31.5], [0.89, 3.52, 29.4], [3.5, 3.53, 29.42], [2.17, 4.83, 27.27], [2.22, 2.22, 27.3]], "relaxed_positions_A": [[4.13, 3.94, 7.12], [1.11, 1.3, 7.12], [2.62, 2.62, 8.13], [5.24, 0.0, 7.93], [3.88, 0.94, 8.97], [1.35, 4.3, 8.98], [1.39, 1.71, 9.88], [3.85, 3.54, 9.88], [2.62, 0.0, 10.79], [5.24, 2.62, 10.84], [0.95, 4.0, 11.79], [4.29, 1.24, 11.79], [1.66, 1.27, 12.56], [3.57, 3.97, 12.56], [0.0, 0.0, 13.56], [2.62, 2.62, 13.56], [1.27, 3.57, 14.56], [3.97, 1.66, 14.56], [3.97, 4.28, 15.29], [1.27, 0.95, 15.29], [0.0, 2.62, 16.29], [2.62, 0.0, 16.29], [3.57, 1.35, 17.29], [1.66, 3.89, 17.29], [4.28, 3.89, 18.02], [0.95, 1.35, 18.02], [2.62, 2.62, 19.02], [0.0, 0.0, 19.02], [3.89, 0.95, 20.02], [1.35, 4.28, 20.02], [1.35, 1.66, 20.76], [3.89, 3.58, 20.77], [2.62, 0.0, 21.76], [0.01, 2.63, 21.75], [0.95, 4.02, 22.72], [4.34, 1.19, 22.65], [1.76, 1.44, 23.5], [3.59, 3.83, 23.54], [5.23, 0.02, 24.31], [2.63, 2.62, 24.81], [1.99, 4.79, 25.25], [4.95, 2.17, 25.17], [3.51, 0.91, 37.67], [0.89, 0.91, 37.67], [4.82, 2.22, 35.68], [4.82, 4.84, 35.68], [0.89, 0.91, 33.58], [3.51, 0.91, 33.58], [4.82, 4.84, 31.47], [4.82, 2.22, 31.5], [3.51, 0.92, 29.4], [0.9, 0.92, 29.37], [4.88, 2.23, 27.21], [4.76, 4.85, 27.38], [0.89, 3.53, 37.67], [3.51, 3.53, 37.67], [2.2, 4.84, 35.68], [2.2, 2.22, 35.68], [3.51, 3.53, 33.58], [0.89, 3.53, 33.58], [2.2, 2.22, 31.47], [2.2, 4.84, 31.5], [0.9, 3.53, 29.38], [3.51, 3.53, 29.4], [2.14, 4.83, 27.27], [2.28, 2.21, 27.26]], "largest_force_eV_per_A": 0.071}, "notes_on_the_results": {"warnings": ["The joined cell has rearranged, moving an atom of F in CaZnF₄ by 1.4 Å, and another search could end elsewhere."]}, "run_times": ["structure search with the learned potential PET-MAD and D3 (66 atoms): 163 s on 16 vCPUs (AMD EPYC).", "r²SCAN+rVV10 potentials and edges of a bulk crystal in our DFT code (12 atoms): 9 s on 16 vCPUs (AMD EPYC).", "HSE06 band edges of a bulk crystal in our DFT code (12 atoms): 11 s on 16 vCPUs (AMD EPYC).", "r²SCAN+rVV10 relaxation of a slab in our DFT code, 5 runs (24 to 66 atoms): 34 to 323 s each on 16 vCPUs (AMD EPYC, Intel Xeon).", "r²SCAN+rVV10 single point of a slab in our DFT code, 5 runs (24 to 66 atoms): 21 to 226 s each on 16 vCPUs (AMD EPYC, Intel Xeon)."]}